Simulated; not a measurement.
{"material": "I4/mmm WSi₂(101) on I-42d AgGaTe₂(110)", "family": "metals on semiconductors and insulators", "design": {"substrate": "AgGaTe2", "film": "WSi2", "fit": 1}, "method": "One abrupt interface between two stoichiometric slabs in vacuum, at 0 K, with the film strained to the substrate. Indices are on the axes of each space group's standard setting. Each crystal was relaxed beforehand in r²SCAN+rVV10 in VASP. The learned potential PET-MAD ranked its faces and endings, and with D3 chose the arrangement, and but for magnetic metals and some other magnets set the film's thinning and inner displacements and each slab's far face, which DFT holds as they are. r²SCAN+rVV10 in our DFT code (PAW, 480 eV, dipole correction) relaxed up to 6 Å on each side of the interface, and the same atoms of each slab alone, for up to three pairs of endings. The values are those of the pair with the highest work of separation less the cost of its two cuts, which is the potential's less what the bare slabs gain in DFT. Band edges are those of the unstrained bulk crystals in HSE06, plus any spin–orbit shift from r²SCAN in VASP, lined up by the atoms' potentials in each slab's middle, and followed to the interface along any field there.", "check_against_measurements": {"summary": "The barriers were compared with published measurements on 249 pairs, whatever face was measured and with a pair's two barriers related by its measured gap, and were 0.45 eV off for electrons and 0.53 for holes (root mean square), with the largest misses on wide gaps. Their differences between two substrates under one metal beat predicting none, though for electrons only narrowly without the gaps of over 5 eV, but those between two metals on one substrate didn't: they were 0.44 eV off against 0.38, though 70% of those measured at 0.2 eV or more had the right sign. The works were compared with those of 62 pairs, mostly from liquid drops on ceramics or glass and then raised by 28% (the median by which the solid metals' calculated surface energies exceed their liquids' measured surface tensions), and were 0.76 J/m² too high on average, most of all on nitrides, SiC and diamond, and their differences were worse than predicting none (1.04 against 0.54 J/m²). The dipole is unchecked. Where two metals' barriers were calculated to differ by 0.65 eV or more, the measured difference was typically a third of that, so a ranking of metals is the calculation's, and may not hold in real contacts. The 25 electron barriers that were calculated at 0.6 eV or less, with 1.5 eV or more for holes, were 0.5 eV too low on average. About a fifth of the library was added after this comparison: most of its magnets, ordered alloys and semimetals, every crystal of over 24 atoms, and those with Pr, Nd or a noble gas. Eleven electron barriers with those metals, seven of them Cr's, were then 0.77 eV off, or 0.43 without Cr on BN, which was 2.2 eV too low. Three more were stopped unfinished.", "properties": {"electron barrier": {"bar": "missed, with an error in a change of substrate of 0.63 eV, against a bar of 0.40 and 1.31 for predicting no change", "least_change_taken_as_resolved": "0.65 eV"}, "hole barrier": {"bar": "missed, with an error in a change of substrate of 0.80 eV, against a bar of 0.40 and 1.71 for predicting no change", "least_change_taken_as_resolved": "0.8 eV"}}, "failed": {"a barrier's change between two metals on one substrate": "an error of 0.44 eV, against a bar of 0.40 and 0.38 for predicting no change", "work of separation": "an error in a change of 1.04 J/m², against a bar of 0.45 and 0.54 for predicting no change"}}, "known_limit": "Against measurements of liquid metals on crystals with a gap, this method's works of separation did worse than predicting no change. They are those of ideal, clean faces, and can be many times the measured ones, above all on diamond, SiC and nitrides. Our DFT code often warns that a k-mesh, which is shifted off Γ, lacks the crystal's symmetry. For 107 bulk crystals with that warning, the HSE06 gaps were within 0.1 eV of VASP's. Its effect on the slabs is untested.", "warnings": ["Nothing tests how far the two crystals would react in time, or whether this interface could be grown. Other faces, endings or oxygen contents can give very different values."], "caution": "Some of these results are doubtful; see the notes after them.", "substrate": {"formula": "AgGaTe2", "space_group": "I-42d", "lattice_lengths_A": [6.32, 6.32, 12.068], "face": "(110)", "cells_in_the_ending": 1, "outer_planes_before_relaxing": "AgGaTe₂, AgGaTe₂ at 2.3 Å", "on_the_relaxed_bare_face": "each element's outermost atom lies at a depth of 0.0 Å for Te, 1.2 Å for Ga and 1.2 Å for Ag", "hse06_gap_eV": 1.06, "r2scan_rvv10_gap_without_spin_orbit_coupling_eV": 0.77, "spin_orbit_coupling_included": true, "bare_ionisation_energy_eV": 5.2, "bare_electron_affinity_eV": 4.14}, "film": {"formula": "WSi2", "space_group": "I4/mmm", "lattice_lengths_A": [3.204, 3.204, 7.795], "face": "(101)", "cells_in_the_ending": 1, "outer_planes_before_relaxing": "Si, W at 1.0 Å, Si at 2.0 Å, Si at 3.0 Å", "on_the_relaxed_bare_face": "each element's outermost atom lies at a depth of 0.0 Å for Si and 1.0 Å for W", "note": "The lattice lengths are the unstrained crystal's, and the bare levels the strained film's.", "bare_work_function_eV": 5.18}, "fit": "8 cells of WSi₂(101) on 2 of AgGaTe₂(110), with [11-1] along [1-10], in 107.9 Å² and 176 atoms; the film is strained by +0.8% and −0.9% in the plane and +0.2% along its normal", "values": {"electron_barrier_eV": 0.22, "hole_barrier_eV": 0.84, "work_of_separation_J_per_m2": 1.26, "shortest_distance_across_A": 2.47, "interface_dipole_eV": 0.83}, "standard_errors": {"electron_barrier_eV": 0.2, "hole_barrier_eV": 0.2, "interface_dipole_eV": 0.2}, "definitions": {"electron_barrier_eV": "The substrate's conduction edge less the Fermi level.", "hole_barrier_eV": "The Fermi level less the substrate's valence edge.", "work_of_separation_J_per_m2": "The energy to part the interface into two relaxed slabs, with the film still strained.", "shortest_distance_across_A": "The shortest distance between an atom of the substrate and one of the film.", "interface_dipole_eV": "How far joining raises the film's levels against the substrate's, from where a common vacuum level puts them.", "standard_errors": "Rough allowances for tied endings, a field in a slab, charge in r²SCAN's bands or a semimetal's gap on the k-mesh. They aren't statistical, and leave out the method's own error."}, "search": ["the learned potential PET-MAD, with D3's dispersion, relaxed 32 placings, and has a work of separation of 1.40 J/m² for this one", "AgGaTe₂ ends, before relaxing and in one cell of its face, in AgGaTe₂, AgGaTe₂ at 2.3 Å", "WSi₂ ends, before relaxing and in one cell of its face, in Si, W at 1.0 Å, Si at 2.0 Å, Si at 3.0 Å"], "other_endings": [], "bonding": "shortest distance across 2.47 Å (Si–Te, the film's atom first); contacts within 1.17 times their covalent radii and 0.7 Å of both atoms' shortest: Si–Te 3.7 per nm² at 2.47–2.60 Å, Si–Ga 0.9 per nm² at 2.50 Å, Si–Ag 1.9 per nm² at 2.53–2.56 Å, W–Ga 1.9 per nm² at 2.59–2.64 Å, W–Ag 1.9 per nm² at 2.75–2.87 Å, W–Te 2.8 per nm² at 2.90–2.96 Å", "structure": {"cell_A": [[5.319, 7.182, 0.0], [-9.698, 7.182, 0.0], [0.0, 0.0, 48.0]], "symbols": "Te Ag Ga Te Te Ag Ga Te Te Ag Ga Te Te Ag Ga Te Te Ag Ga Te Te Ag Ga Te Te Ag Ga Te Te Ag Ga Te Te Ag Ga Te Te Ag Ga Te Te Ag Ga Te Te Ag Ga Te Te Ag Ga Te Te Ag Ga Te Te Ag Ga Te Te Ag Ga Te Te Ag Ga Te Te Ag Ga Te Te Ag Ga Te Te Ag Ga Te Si W Si Si W Si Si W Si Si W Si Si W Si Si W Si Si W Si Si W Si Si W Si Si W Si Si W Si Si W Si Si W Si Si W Si Si W Si Si W Si Si W Si Si W Si Si W Si Si W Si Si W Si Si W Si Si W Si Si W Si Si W Si Si W Si Si W Si Si W Si Si W Si Si W Si Si W Si Si W Si", "substrate_atoms": 80, "positions_from_the_learned_potential_A": [[-1.16, 6.2, 7.44], [-6.53, 7.34, 8.66], [-1.44, 3.99, 8.58], [-5.92, 10.04, 8.05], [0.12, 2.63, 10.16], [-4.15, 14.11, 9.99], [2.58, 3.6, 10.25], [2.8, 6.22, 10.36], [-5.87, 9.81, 12.38], [-1.09, 3.59, 12.46], [-5.94, 7.18, 12.46], [-0.93, 6.35, 12.54], [2.82, 6.35, 14.61], [2.66, 3.59, 14.69], [-0.0, 0.0, 14.69], [0.07, 2.63, 14.77], [-1.02, 6.22, 16.85], [-5.94, 7.18, 16.93], [-1.09, 3.59, 16.93], [-5.78, 9.94, 17.01], [0.16, 2.76, 19.08], [-0.0, 0.0, 19.16], [2.66, 3.59, 19.16], [2.73, 6.22, 19.24], [-5.87, 9.81, 21.32], [-1.09, 3.59, 21.4], [-5.94, 7.18, 21.4], [-0.93, 6.35, 21.48], [2.86, 6.3, 23.5], [-7.02, 10.73, 23.66], [0.0, 0.02, 23.6], [0.09, 2.62, 23.75], [-0.99, 6.13, 25.71], [1.52, 7.2, 25.71], [-1.12, 3.53, 25.91], [-5.8, 10.15, 26.12], [0.41, 3.03, 28.08], [-7.84, 7.76, 28.14], [-5.57, 11.54, 28.41], [3.01, 6.78, 28.1], [-3.35, 13.38, 7.44], [0.98, 7.34, 8.66], [-3.63, 11.17, 8.58], [-3.73, 2.85, 8.05], [-2.06, 9.81, 10.16], [-1.96, 6.93, 9.99], [0.39, 10.78, 10.25], [-4.71, 6.22, 10.36], [1.64, 9.81, 12.38], [-3.28, 10.77, 12.46], [1.56, 7.18, 12.46], [-8.44, 6.35, 12.54], [-4.68, 6.35, 14.61], [-4.85, 3.59, 14.69], [-2.19, 7.18, 14.69], [-2.12, 9.81, 14.77], [-3.21, 13.4, 16.85], [1.56, 7.18, 16.93], [-3.28, 10.77, 16.93], [-3.59, 2.76, 17.01], [-2.02, 9.94, 19.08], [-2.19, 7.18, 19.16], [-4.85, 3.59, 19.16], [-4.78, 6.22, 19.24], [1.64, 9.81, 21.32], [-3.28, 10.77, 21.4], [1.56, 7.18, 21.4], [-8.44, 6.35, 21.48], [-4.73, 6.45, 23.66], [-4.79, 3.7, 23.63], [-2.21, 7.21, 23.61], [-2.04, 9.84, 23.64], [-3.34, 13.43, 25.82], [-6.06, 7.38, 25.94], [-3.3, 10.78, 25.73], [-3.58, 2.74, 25.94], [-2.08, 9.19, 27.45], [-1.96, 6.31, 28.27], [0.54, 9.96, 28.32], [-5.84, 5.26, 28.14], [-4.78, 11.65, 40.56], [-2.73, 12.94, 39.63], [-5.1, 13.34, 38.73], [-5.75, 11.03, 37.74], [-3.72, 12.31, 36.71], [3.59, 5.52, 35.75], [-4.1, 13.98, 34.76], [-4.72, 11.67, 33.79], [-2.69, 12.96, 32.79], [-5.07, 13.3, 31.79], [-1.3, 11.96, 30.86], [-3.62, 12.37, 29.86], [0.5, 3.57, 40.56], [2.55, 4.86, 39.63], [0.17, 5.26, 38.73], [-0.47, 2.95, 37.74], [1.56, 4.23, 36.71], [-0.82, 4.62, 35.75], [1.19, 5.9, 34.76], [0.55, 3.59, 33.76], [2.58, 4.87, 32.78], [0.18, 5.27, 31.78], [-5.73, 11.0, 30.9], [1.67, 4.27, 30.01], [-7.44, 8.06, 40.56], [-5.38, 9.35, 39.63], [-7.76, 9.74, 38.73], [-8.4, 7.44, 37.74], [-6.37, 8.72, 36.71], [0.93, 1.93, 35.75], [-6.75, 10.39, 34.76], [-7.38, 8.08, 33.8], [-5.34, 9.36, 32.81], [-7.73, 9.71, 31.79], [-3.96, 8.38, 30.95], [-6.26, 8.69, 29.94], [3.16, 7.16, 40.56], [-0.11, 1.27, 39.63], [2.83, 8.85, 38.73], [2.19, 6.54, 37.74], [4.22, 7.83, 36.71], [1.83, 8.21, 35.75], [-1.47, 2.3, 34.76], [3.21, 7.18, 33.76], [-0.07, 1.28, 32.77], [2.84, 8.85, 31.75], [-8.37, 7.42, 30.92], [4.38, 7.83, 29.99], [-1.26, 6.26, 40.56], [0.79, 7.56, 39.63], [-1.59, 7.95, 38.73], [-2.23, 5.64, 37.74], [-0.2, 6.93, 36.71], [-2.58, 7.31, 35.75], [-0.57, 8.6, 34.76], [-1.2, 6.29, 33.79], [0.83, 7.57, 32.77], [-1.56, 7.97, 31.8], [2.21, 6.53, 30.84], [-0.15, 6.98, 29.97], [1.4, 9.85, 40.56], [-1.87, 3.97, 39.63], [-4.24, 4.36, 38.73], [0.43, 9.23, 37.74], [-2.86, 3.34, 36.71], [0.08, 10.91, 35.75], [-3.23, 5.0, 34.76], [1.46, 9.88, 33.78], [-1.83, 3.97, 32.78], [-4.23, 4.38, 31.79], [-0.45, 2.94, 30.83], [-2.77, 3.43, 29.97], [-3.02, 8.95, 40.56], [-0.97, 10.25, 39.63], [-3.34, 10.64, 38.73], [-3.99, 8.33, 37.74], [-1.96, 9.62, 36.71], [-4.34, 10.01, 35.75], [-2.33, 11.29, 34.76], [-2.95, 8.99, 33.79], [-0.92, 10.27, 32.77], [-3.35, 10.7, 31.79], [0.47, 9.26, 30.84], [-1.94, 9.7, 29.98], [-5.68, 5.36, 40.56], [-3.63, 6.66, 39.63], [-6.0, 7.05, 38.73], [-1.33, 11.93, 37.74], [-4.62, 6.03, 36.71], [-7.0, 6.42, 35.75], [-4.99, 7.7, 34.77], [-5.62, 5.39, 33.78], [-3.59, 6.69, 32.79], [-5.98, 7.06, 31.8], [-2.18, 5.66, 30.93], [-4.42, 6.17, 29.97]], "relaxed_positions_A": [[-1.16, 6.2, 7.44], [-6.53, 7.34, 8.66], [-1.44, 3.99, 8.58], [-5.92, 10.04, 8.05], [0.12, 2.63, 10.16], [-4.15, 14.11, 9.99], [2.58, 3.6, 10.25], [2.8, 6.22, 10.36], [-5.87, 9.81, 12.38], [-1.09, 3.59, 12.46], [-5.94, 7.18, 12.46], [-0.93, 6.35, 12.54], [2.82, 6.35, 14.61], [2.66, 3.59, 14.69], [0.0, 0.0, 14.69], [0.07, 2.63, 14.77], [-1.02, 6.22, 16.85], [-5.94, 7.18, 16.93], [-1.09, 3.59, 16.93], [-5.78, 9.94, 17.01], [0.16, 2.76, 19.08], [0.0, 0.0, 19.16], [2.66, 3.59, 19.16], [2.73, 6.22, 19.24], [-5.87, 9.81, 21.32], [-1.09, 3.59, 21.4], [-5.94, 7.18, 21.4], [-0.93, 6.35, 21.48], [2.88, 6.29, 23.48], [-7.02, 10.72, 23.68], [0.02, 0.02, 23.61], [0.09, 2.62, 23.74], [-0.98, 6.15, 25.67], [1.53, 7.25, 25.64], [-1.13, 3.55, 25.9], [-5.82, 10.16, 26.15], [0.43, 3.11, 28.06], [-7.79, 7.82, 28.14], [-5.48, 11.63, 28.4], [3.02, 6.84, 28.11], [-3.35, 13.38, 7.44], [0.98, 7.34, 8.66], [-3.63, 11.17, 8.58], [-3.73, 2.85, 8.05], [-2.06, 9.81, 10.16], [-1.96, 6.93, 9.99], [0.39, 10.78, 10.25], [-4.71, 6.22, 10.36], [1.64, 9.81, 12.38], [-3.28, 10.77, 12.46], [1.56, 7.18, 12.46], [-8.44, 6.35, 12.54], [-4.68, 6.35, 14.61], [-4.85, 3.59, 14.69], [-2.19, 7.18, 14.69], [-2.12, 9.81, 14.77], [-3.21, 13.4, 16.85], [1.56, 7.18, 16.93], [-3.28, 10.77, 16.93], [-3.59, 2.76, 17.01], [-2.02, 9.94, 19.08], [-2.19, 7.18, 19.16], [-4.85, 3.59, 19.16], [-4.78, 6.22, 19.24], [1.64, 9.81, 21.32], [-3.28, 10.77, 21.4], [1.56, 7.18, 21.4], [-8.44, 6.35, 21.48], [-4.71, 6.45, 23.62], [-4.79, 3.7, 23.64], [-2.2, 7.25, 23.6], [-2.05, 9.87, 23.64], [-3.34, 13.46, 25.84], [-6.07, 7.42, 25.86], [-3.32, 10.8, 25.76], [-3.6, 2.76, 25.95], [-2.17, 9.19, 27.5], [-1.86, 6.23, 28.26], [0.42, 9.99, 28.33], [-5.74, 5.33, 28.1], [-4.79, 11.62, 40.6], [-2.74, 12.92, 39.66], [-5.12, 13.31, 38.76], [-5.76, 11.0, 37.77], [-3.73, 12.29, 36.74], [3.58, 5.49, 35.78], [-4.11, 13.96, 34.79], [-4.74, 11.66, 33.82], [-2.7, 12.95, 32.8], [-5.07, 13.28, 31.78], [-1.29, 11.97, 30.88], [-3.58, 12.38, 29.84], [0.49, 3.54, 40.6], [2.54, 4.84, 39.66], [0.16, 5.23, 38.76], [-0.48, 2.92, 37.77], [1.55, 4.21, 36.74], [-0.84, 4.6, 35.78], [1.17, 5.87, 34.79], [0.54, 3.56, 33.79], [2.58, 4.85, 32.8], [0.18, 5.23, 31.81], [-5.72, 10.97, 30.9], [1.68, 4.27, 30.01], [-7.45, 8.03, 40.6], [-5.4, 9.33, 39.66], [-7.78, 9.72, 38.76], [-8.42, 7.41, 37.77], [-6.39, 8.7, 36.74], [0.92, 1.9, 35.78], [-6.77, 10.37, 34.79], [-7.39, 8.06, 33.82], [-5.36, 9.34, 32.83], [-7.74, 9.7, 31.8], [-3.96, 8.4, 30.96], [-6.27, 8.7, 29.96], [3.15, 7.13, 40.6], [-0.12, 1.25, 39.66], [2.82, 8.82, 38.76], [2.18, 6.51, 37.77], [4.21, 7.8, 36.74], [1.82, 8.19, 35.78], [-1.48, 2.28, 34.79], [3.2, 7.15, 33.8], [-0.08, 1.25, 32.79], [2.85, 8.8, 31.81], [-8.36, 7.41, 30.92], [4.38, 7.83, 30.0], [-1.27, 6.24, 40.6], [0.78, 7.53, 39.66], [-1.6, 7.92, 38.76], [-2.24, 5.62, 37.77], [-0.21, 6.9, 36.74], [-2.6, 7.29, 35.78], [-0.58, 8.57, 34.79], [-1.21, 6.26, 33.81], [0.82, 7.54, 32.79], [-1.57, 7.95, 31.83], [2.21, 6.52, 30.87], [-0.13, 6.96, 30.01], [1.39, 9.83, 40.6], [-1.88, 3.94, 39.66], [-4.26, 4.33, 38.76], [0.42, 9.21, 37.77], [-2.87, 3.31, 36.74], [0.06, 10.88, 35.78], [-3.24, 4.97, 34.79], [1.44, 9.85, 33.8], [-1.84, 3.94, 32.8], [-4.25, 4.38, 31.83], [-0.44, 2.92, 30.85], [-2.76, 3.4, 30.09], [-3.03, 8.93, 40.6], [-0.98, 10.23, 39.66], [-3.36, 10.62, 38.76], [-4.0, 8.31, 37.77], [-1.97, 9.6, 36.74], [-4.36, 9.98, 35.78], [-2.34, 11.27, 34.79], [-2.96, 8.96, 33.81], [-0.94, 10.26, 32.79], [-3.36, 10.71, 31.81], [0.48, 9.26, 30.86], [-1.9, 9.71, 30.03], [-5.69, 5.34, 40.6], [-3.64, 6.63, 39.66], [-6.02, 7.03, 38.76], [-1.34, 11.9, 37.77], [-4.63, 6.01, 36.74], [-7.01, 6.39, 35.78], [-5.0, 7.67, 34.8], [-5.63, 5.37, 33.81], [-3.6, 6.66, 32.82], [-6.0, 7.06, 31.83], [-2.17, 5.67, 30.93], [-4.43, 6.17, 30.02]], "largest_force_eV_per_A": 0.057}, "notes_on_the_results": {"warnings": ["The Fermi level has reached r²SCAN's own conduction band, whose carriers hold it back, so the barriers are less sure. The edges are read just behind the relaxed atoms.", "The joined cell has rearranged, moving an atom of Ag in AgGaTe₂ by 2.0 Å, and another search could end elsewhere."]}, "run_times": ["structure search with the learned potential PET-MAD and D3 (176 atoms): 377 s on 16 vCPUs (AMD EPYC).", "r²SCAN+rVV10 potentials and edges of a bulk crystal in our DFT code (8 atoms): 8 s on 16 vCPUs (AMD EPYC).", "HSE06 band edges of a bulk crystal in our DFT code (8 atoms): 13 s on 16 vCPUs (AMD EPYC).", "r²SCAN+rVV10 relaxation of a slab in our DFT code, 3 runs (80 to 176 atoms): 83 to 645 s each on 16 vCPUs (AMD EPYC, Intel Xeon).", "r²SCAN+rVV10 single point of a slab in our DFT code (176 atoms): 366 s on 60 vCPUs (Intel Xeon).", "r²SCAN+rVV10 single point of a slab in our DFT code, 2 runs (80 to 96 atoms): 118 to 165 s each on 16 vCPUs (AMD EPYC, Intel Xeon)."]}